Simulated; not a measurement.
{"formula": "TaNb(PO4)3", "space_group": "R3c", "property": "effective masses", "method": {"name": "r²SCAN without spin–orbit coupling or phonons, as the bare bands' conductivity masses, averaged over each edge's carriers at 300 K", "program": "The DFT code and BoltzTraP2 26.3.1", "known_error": "We have no test on magnets or on bands as narrow as its electrons' and holes', whose masses depend strongly on the functional, and whose real carriers often hop as small polarons."}, "notes": ["A carrier's mass is the harmonic mean over directions.", "The distance to the next band is the least at one k-point, among the states within 0.1 eV of the edge.", "A density-of-states mass is that of one band with both spins which would hold as many carriers.", "Spin–orbit coupling on its heavy atoms can change the masses markedly.", "The moments are held in their order, which a real crystal may have lost at 300 K. Another order, even of nearly the same energy, can halve or double a heavy mass.", "Coordinates of k are in the reciprocal axes of the conventional cell.", "The remaining notes are on the crystal's structure and ground state.", "r²SCAN can choose the wrong magnetic order, or give one to a crystal that really has none."], "caution": "Some of these results are doubtful; see the notes after them.", "structure": {"cell": {"a": 8.797, "c": 21.93}, "sites": [["Ta", "6a", 0, 0, -0.001], ["Nb", "6a", 0, 0, 0.2165], ["P", "18b", 0.0052, 0.287, 0.108], ["O", "18b", 0.021, 0.2028, 0.7663], ["O", "18b", 0.0328, 0.1969, 0.0521], ["O", "18b", 0.1521, 0.4666, 0.832], ["O", "18b", 0.1725, 0.4686, 0.1149]], "relaxed_in": "r²SCAN", "starting_structure": "a guess, made by putting other elements into another crystal's structure, and relaxing or resizing it with learned potentials"}, "values": {"electron_mass_mₑ": 4.0, "electron_masses_by_direction_mₑ": {"in the ab plane": 4.2, "along c": 3.7}, "electron_density_of_states_mass_mₑ": 5.6, "effective_density_of_conduction_states_at_300_K_per_cm3": 3.3e+20, "conduction_bottom_at": "near k = (0.22, 0, 0.22)", "distance_to_the_next_conduction_band_of_its_spin_eV": 0.0, "distance_to_the_conduction_bottom_of_the_other_spin_eV": 0.24, "hole_mass_mₑ": 4.5, "hole_masses_by_direction_mₑ": {"in the ab plane": 5.6, "along c": 3.3}, "hole_density_of_states_mass_mₑ": 2.5, "effective_density_of_valence_states_at_300_K_per_cm3": 9.7e+19, "valence_top_at": "Γ", "distance_to_the_next_valence_band_of_its_spin_eV": 0.1, "distance_to_the_valence_top_of_the_other_spin_eV": "over 3"}, "ground_state": {"method": "r²SCAN", "program": "dft", "energy_above_hull_meV_per_atom": 0, "magnetic_order": "ferromagnetic", "kind_of_order_is_decided_in_this_method": false}, "notes_on_the_results": {"notes": ["Holes, whose edge lies at Γ: 5.60 mₑ in the ab plane and 3.30 along c, with a harmonic mean of 4.55. Their density-of-states mass, that of one band with both spins which would hold as many carriers as all their valleys do, is 2.47 mₑ. At the edge's own wavevector, the next band of its spin lies 0.26 eV lower. Among the states within 0.1 eV of the edge, that vertical distance falls to about 0.10 eV. The other spin's edge lies about 3.78 eV lower.", "The gap of these bands, 0.34 eV, is well under HSE06's, 1.58, but HSE06 can overstate the gaps of such compounds, so either may be the nearer.", "The real crystal may be a metal, without these band edges.", "The remaining notes are on the crystal's structure and ground state.", "The magnetic order is undecided, since the lowest states are too close to rank with confidence.", "The gap depends on the order: in r²SCAN and on the same k-points, another state, with opposed spins and no net moment, has a gap that is 0.10 eV wider.", "Without a U, the gap in r²SCAN of a compound with moments on an open d shell can be several times too narrow."]}, "run_times": {"this_property": ["r²SCAN single point with band energies, 5 runs (34 atoms, 128 k-points, spin-polarised): from 41 s (bands at 19 k-points) to 4.6 min (bands at 320 k-points) on 16 vCPUs (AMD EPYC), summing to 14 min.", "BoltzTraP2, band interpolation and Boltzmann transport (34 atoms, 12 bands, 373 irreducible k-points): 6 s on 4 vCPUs (AMD EPYC).", "Together these used 3.8 vCPU-hours."]}}